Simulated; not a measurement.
{"formula": "K7Ag3O8", "space_group": "P1", "property": "orbital make-up of the electronic states", "method": {"name": "r²SCAN, with Löwdin's projections of the states", "program": "our DFT code", "known_error": "In our tests on 61 crystals, our DFT code and VASP agreed within 0.05 eV on a centre and 1 point on a share nine times in ten, but another choice of orbitals often changes a share by 10 to 60% of itself, and typically moves a centre by 0.1 eV, or by 0.3 for an early metal's d and 0.7 for a metal's p."}, "notes": ["Our DFT code projects the states on free atoms' orbitals, made orthogonal by Löwdin's method, and our own script averages over energy, so counts and shares are approximate.", "A shell's centre is the mean energy of the middle 80% of its filled states, over all its element's atoms, and its marks are the means around their 10% and 90% points. Its count includes its share of the bonds, so a formally empty shell has one too.", "What a shell has below the lowest energy that is counted, as in the 2s bands of N, O and F, is left out, so its count can be short.", "Energies are from the valence-band top, and states are counted down to −12 eV, or −17 for K 3p. A shell may have gaps between its marks, so its centre is a mean and needn't be a level. Weight in a distant band can pull a mark far out, and the centre too.", "The shares of the highest filled and the lowest empty state are means over any states that are degenerate with them. Those within 0.3 eV can differ, since a flatter band nearby can outweigh that state.", "The rest of the states lies in shells that aren't named, such as most elements' outer s, or in no orbital, as between the atoms. Most metals' empty p shells aren't projected on, so their neighbours' counts and shares take in part of that weight.", "The remaining notes are on the crystal's structure and ground state.", "In our tests on oxides and fluorides of Cu or Ag that is beyond divalent, the gap in r²SCAN was typically 45 to 65% narrower than HSE06's, which may itself be too wide."], "caution": "The crystal's structure or ground state is in some doubt; see the notes after the results.", "values": {"filled_shells": {"K 3p": {"electrons_per_atom": 6.0, "centre_eV": -12.59, "lower_mark_eV": -12.9, "upper_mark_eV": -12.3}, "Ag 4d": {"electrons_per_atom": 9.1, "centre_eV": -4.35, "lower_mark_eV": -5.7, "upper_mark_eV": -1.7}, "O 2p": {"electrons_per_atom": 5.1, "centre_eV": -1.55, "lower_mark_eV": -4.7, "upper_mark_eV": -0.2}}, "shares_within_0.3_eV_of_the_valence_band_top_percent": {"O 2p": 85, "Ag 4d": 10, "the rest": 4}, "shares_within_0.3_eV_of_the_conduction_band_bottom_percent": {"O 2p": 61, "Ag 4d": 32, "the rest": 7}, "shares_of_the_highest_filled_state_percent": {"O 2p": 84, "Ag 4d": 13, "the rest": 4}, "shares_of_the_lowest_empty_state_percent": {"O 2p": 61, "Ag 4d": 32, "the rest": 7}}, "structure": {"cell": {"a": 6.261, "b": 6.854, "c": 8.751, "alpha": 70.8, "beta": 73, "gamma": 88.18}, "sites": [["K", "1a", 0, 0, 0], ["K", "1a", 0.0158, 0.0366, 0.5741], ["K", "1a", 0.2075, 0.3104, 0.1587], ["K", "1a", 0.5269, 0.7653, 0.6764], ["K", "1a", 0.5481, 0.7897, 0.2323], ["K", "1a", 0.64, 0.2423, 0.3322], ["K", "1a", 0.8849, 0.5588, 0.9108], ["Ag", "1a", 0.0243, 0.6548, 0.3789], ["Ag", "1a", 0.2724, 0.4043, 0.6209], ["Ag", "1a", 0.5257, 0.1551, 0.8581], ["O", "1a", 0.1551, 0.6864, 0.5642], ["O", "1a", 0.2352, 0.4137, 0.4005], ["O", "1a", 0.3082, 0.3916, 0.8427], ["O", "1a", 0.3926, 0.1235, 0.6744], ["O", "1a", 0.6216, 0.2058, 0.0392], ["O", "1a", 0.7006, 0.9093, 0.8696], ["O", "1a", 0.8626, 0.911, 0.358], ["O", "1a", 0.9196, 0.5921, 0.2059]], "relaxed_in": "r²SCAN", "starting_structure": "a guess, made by putting other elements into another crystal's structure, and relaxing or resizing it with learned potentials"}, "ground_state": {"method": "r²SCAN", "program": "our DFT code", "energy_above_hull_meV_per_atom": 0, "magnetic_order": "none"}, "notes_on_the_results": {"notes": ["The highest energy at which K 3p holds most of the states is −12.14 eV, and the next band begins 5.90 eV above that.", "The remaining notes are on the crystal's structure and ground state.", "The crystal's relaxation moved far from the starting structure."]}, "run_times": {"this_property": ["Our DFT code, r²SCAN single point with density of states (18 atoms, 80 k-points, 630-point k-mesh for the density of states): 3.3 min on 16 vCPUs (Intel Xeon)."]}}